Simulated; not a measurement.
{"formula": "Fr2NaAlP2", "space_group": "Ibam", "property": "band gap", "method": {"name": "HSE06, without phonons or spin–orbit coupling, but for the values that name the coupling", "program": "dft", "known_error": "In our tests on 150 semiconductors to which it gave 1 to 4 eV, HSE06 missed the measured gap by 0.3 eV on average, and was up to about 1 eV too narrow in ionic ones."}, "notes": ["HSE06's band edges were sought on its k-mesh, at points where the ground state's bands lie at or near their edges, and where its own levels pointed to a narrower gap. So a place that symmetry doesn't fix is usually taken from those bands, and is only rough.", "The change that spin–orbit coupling makes to the gap is from HSE06 made self-consistent with it.", "Coordinates of k are in the reciprocal axes of the conventional cell.", "The remaining notes are on the crystal's structure and ground state.", "Nearly all the compounds of Fr from which the hull is built are copies of like elements' compounds, so a missing competing phase is likelier than usual."], "structure": {"cell": {"a": 6.713, "b": 16.693, "c": 6.378}, "sites": [["Fr", "8j", 0.2267, 0.1742, 0], ["Na", "4a", 0, 0, 0.25], ["Al", "4b", 0.5, 0, 0.25], ["P", "8j", 0.1967, 0.4224, 0]], "relaxed_in": "r²SCAN+rVV10", "starting_structure": "a guess, made by putting other elements into another crystal's structure, with its cell estimated from like compounds, by learned potentials and a fit to DFT's volumes"}, "values": {"band_gap_eV": 1.92, "gap_type": "indirect", "valence_top_at": "near k = (0.38, 0.08, 0)", "conduction_bottom_at": "Γ", "least_direct_gap_eV": 2.14, "least_direct_gap_at": "Γ", "band_gap_with_spin_orbit_eV": 1.91, "least_direct_gap_with_spin_orbit_eV": 2.08}, "ground_state": {"method": "r²SCAN+rVV10", "program": "dft", "energy_above_hull_meV_per_atom": 0, "band_gap_eV": 1.69, "band_gap_with_spin_orbit_eV": 1.7, "magnetic_order": "none"}, "run_times": {"this_property": ["HSE06 single point with band energies (12 atoms, 32 k-points, bands at 7 k-points): 21 s on 32 vCPUs (Intel Xeon).", "HSE06 single point with band energies (12 atoms, 9 k-points, bands at 1 k-point): 10 s on 16 vCPUs (Intel Xeon).", "HSE06+SOC single point with band energies (12 atoms, 9 k-points, bands at 1 k-point): 3.1 min on 32 vCPUs (AMD EPYC).", "Together these used 1.9 vCPU-hours."]}}